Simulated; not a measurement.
{"series": "Adsorption of compounds of Mo on Si(100)-(2×1), with one Cl on each dimer atom, beyond DFT", "what_changes": "the ligands", "about": "These values are gathered from the members' own records, and the series may have further members that aren't given here. A pair of members is compared in the methods that have both. The methods disagree on it if two put it in opposite orders, each by more than any stated margin, and it's otherwise too close to tell if one is within that margin. Signs are counted likewise. A percentage is null where the mean size is within the margin. Agreement between methods doesn't show that they're right.", "quantities": [{"quantity": "adsorption energy, in eV", "methods_and_checks": ["Plane-wave PAW DFT, with one adsorbate in a periodic slab's cell. A learned potential proposed the poses, r²SCAN+rVV10 relaxed the best, and the other functionals took its lowest structure, which they relaxed again on metals and left as it was elsewhere, so another form may be lower in them. Each value is for the lowest structure found in which the adsorbate stays whole, counted from the clean slab and the free adsorbate, and is negative for binding. A member that reacted in every start, or in effect in its lowest structure, is missing. Reactions weren't searched for and no barrier was calculated, so a member with no remark on a lower product may be only metastable too. Members can also differ in their cell, as each one's coverage shows, and unlike surfaces in their slab's thickness and in how fully they're ended. The methods beyond DFT are single points on r²SCAN+rVV10's structures. The RPA takes the whole slab and PBEsol's orbitals, and rSE adds renormalised single excitations. A CCSD(T)-corrected value is RPA+rSE's on the slab, or failing that r²SCAN+rVV10's, plus CCSD(T)'s difference from it on a capped cluster."], "members": [{"member": "MoO2Cl2", "note": "0.8 per nm²; no bond to the surface; the search also met a lower product of a reaction, at -0.51 eV in r²SCAN+rVV10; in r²SCAN+rVV10 its class is unchecked against measurements; in CCSD(T) its class is unchecked against measurements", "CCSD(T)-corrected": -0.33, "RPA+rSE": -0.33, "RPA": -0.27, "r²SCAN+rVV10": -0.31, "rev-vdW-DF2": -0.26, "RPBE-D3": -0.3, "HSE06-D3": -0.41, "ωB97M-V": -0.34}, {"member": "Mo(CO)6", "note": "0.8 per nm²; no bond to the surface; in r²SCAN+rVV10 its class is unchecked against measurements; in CCSD(T) its class is unchecked against measurements", "CCSD(T)-corrected": -0.33, "RPA+rSE": -0.31, "RPA": -0.28, "r²SCAN+rVV10": -0.33, "rev-vdW-DF2": -0.27, "RPBE-D3": -0.31, "HSE06-D3": -0.38, "ωB97M-V": -0.36}], "agreement": {"margin": 0.05, "all methods": {"on_each_member's_sign": {"agree": 2, "disagree": 0}, "on_each_pair's_order": {"agree": 0, "disagree": 0, "too_close_to_tell": 1}}, "RPA+rSE against CCSD(T)-corrected": {"on_each_member's_sign": {"agree": 2, "disagree": 0}, "on_each_pair's_order": {"agree": 0, "disagree": 0, "too_close_to_tell": 1}, "mean_difference": 0.01, "mean_absolute_difference_as_percent_of_the_mean_size": 3.0, "mean_absolute_difference_in_changes_between_members_as_percent_of_their_mean_size": null}, "RPA against CCSD(T)-corrected": {"on_each_member's_sign": {"agree": 2, "disagree": 0}, "on_each_pair's_order": {"agree": 0, "disagree": 0, "too_close_to_tell": 1}, "mean_difference": 0.055, "mean_absolute_difference_as_percent_of_the_mean_size": 16.7, "mean_absolute_difference_in_changes_between_members_as_percent_of_their_mean_size": null}, "r²SCAN+rVV10 against CCSD(T)-corrected": {"on_each_member's_sign": {"agree": 2, "disagree": 0}, "on_each_pair's_order": {"agree": 0, "disagree": 0, "too_close_to_tell": 1}, "mean_difference": 0.01, "mean_absolute_difference_as_percent_of_the_mean_size": 3.0, "mean_absolute_difference_in_changes_between_members_as_percent_of_their_mean_size": null}, "rev-vdW-DF2 against CCSD(T)-corrected": {"on_each_member's_sign": {"agree": 2, "disagree": 0}, "on_each_pair's_order": {"agree": 0, "disagree": 0, "too_close_to_tell": 1}, "mean_difference": 0.065, "mean_absolute_difference_as_percent_of_the_mean_size": 19.7, "mean_absolute_difference_in_changes_between_members_as_percent_of_their_mean_size": null}, "RPBE-D3 against CCSD(T)-corrected": {"on_each_member's_sign": {"agree": 2, "disagree": 0}, "on_each_pair's_order": {"agree": 0, "disagree": 0, "too_close_to_tell": 1}, "mean_difference": 0.025, "mean_absolute_difference_as_percent_of_the_mean_size": 7.6, "mean_absolute_difference_in_changes_between_members_as_percent_of_their_mean_size": null}, "HSE06-D3 against CCSD(T)-corrected": {"on_each_member's_sign": {"agree": 2, "disagree": 0}, "on_each_pair's_order": {"agree": 0, "disagree": 0, "too_close_to_tell": 1}, "mean_difference": -0.065, "mean_absolute_difference_as_percent_of_the_mean_size": 19.7, "mean_absolute_difference_in_changes_between_members_as_percent_of_their_mean_size": null}, "ωB97M-V against CCSD(T)-corrected": {"on_each_member's_sign": {"agree": 2, "disagree": 0}, "on_each_pair's_order": {"agree": 0, "disagree": 0, "too_close_to_tell": 1}, "mean_difference": -0.02, "mean_absolute_difference_as_percent_of_the_mean_size": 6.1, "mean_absolute_difference_in_changes_between_members_as_percent_of_their_mean_size": null}}}]}